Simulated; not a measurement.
{"series": "Ordered monolayers: R = octyl; bare W(110); 3.54 molecules per nm²", "what_changes": "the head", "about": "These values are gathered from the members' own records, and the series may have further members that aren't given here. A pair of members is compared in the methods that have both. The methods disagree on it if two put it in opposite orders, each by more than any stated margin, and it's otherwise too close to tell if one is within that margin. Signs are counted likewise. A percentage is null where the mean size is within the margin. Agreement between methods doesn't show that they're right.", "quantities": [{"quantity": "the energy of the equation, per molecule, in eV", "methods_and_checks": ["Plane-wave PAW DFT in VASP 6.6.1, at 0 K with no vibrations. rev-vdW-DF2 relaxed the structures, and r²SCAN+rVV10, optB88-vdW and BEEF-vdW are single points on those. These calculations missed our marks against measured monolayers, as their changes of work function are off by 69 to 87%, mostly too negative, and their energies are unchecked. A second, harder search of 55 random layers found a packing over 0.1 eV lower for 3 of them, by up to 0.3 eV (16%). It moved their changes of work function, which depend strongly on the packing, by about 0.14 eV (12%) on average, and by up to 1.6 eV."], "members": [{"member": "R–COOH → RCOO* + ½ H₂", "note": "A carboxylate has bent over, and binds through its carbon too, with two single C–O bonds. Its dipole is unlike the upright form's.", "rev-vdW-DF2": -2.88, "r²SCAN+rVV10": -3.01, "optB88-vdW": -3.13, "BEEF-vdW": -2.21}, {"member": "R–NH₂ → RNH₂*", "rev-vdW-DF2": -1.82, "r²SCAN+rVV10": -1.91, "optB88-vdW": -2.06, "BEEF-vdW": -1.32}, {"member": "R–OH → RO* + ½ H₂", "rev-vdW-DF2": -2.18, "r²SCAN+rVV10": -2.26, "optB88-vdW": -2.47, "BEEF-vdW": -1.73}, {"member": "R–PO(OH)₂ → RPO₃* + H₂", "rev-vdW-DF2": -3.89, "r²SCAN+rVV10": -4.08, "optB88-vdW": -4.27, "BEEF-vdW": -3.51}, {"member": "R–PO(OH)₂ → RPO₃H* + ½ H₂", "rev-vdW-DF2": -3.26, "r²SCAN+rVV10": -3.46, "optB88-vdW": -3.62, "BEEF-vdW": -2.76}, {"member": "R–SH → RS* + ½ H₂", "rev-vdW-DF2": -3.09, "r²SCAN+rVV10": -3.24, "optB88-vdW": -3.26, "BEEF-vdW": -2.66}, {"member": "R–SO₃H → RSO₃* + ½ H₂", "rev-vdW-DF2": -2.94, "r²SCAN+rVV10": -3.15, "optB88-vdW": -3.27, "BEEF-vdW": -2.56}], "agreement": {"margin": 0.1, "all methods": {"on_each_member's_sign": {"agree": 7, "disagree": 0}, "on_each_pair's_order": {"agree": 18, "disagree": 0, "too_close_to_tell": 3}}, "r²SCAN+rVV10 against rev-vdW-DF2": {"on_each_member's_sign": {"agree": 7, "disagree": 0}, "on_each_pair's_order": {"agree": 19, "disagree": 0, "too_close_to_tell": 2}, "mean_difference": -0.15, "mean_absolute_difference_as_percent_of_the_mean_size": 5.2, "mean_absolute_difference_in_changes_between_members_as_percent_of_their_mean_size": 7.8}, "optB88-vdW against rev-vdW-DF2": {"on_each_member's_sign": {"agree": 7, "disagree": 0}, "on_each_pair's_order": {"agree": 19, "disagree": 0, "too_close_to_tell": 2}, "mean_difference": -0.289, "mean_absolute_difference_as_percent_of_the_mean_size": 10.1, "mean_absolute_difference_in_changes_between_members_as_percent_of_their_mean_size": 11.1}, "BEEF-vdW against rev-vdW-DF2": {"on_each_member's_sign": {"agree": 7, "disagree": 0}, "on_each_pair's_order": {"agree": 18, "disagree": 0, "too_close_to_tell": 3}, "mean_difference": 0.473, "mean_absolute_difference_as_percent_of_the_mean_size": 16.5, "mean_absolute_difference_in_changes_between_members_as_percent_of_their_mean_size": 13.8}}}, {"quantity": "the change of work function, in eV", "methods_and_checks": ["Plane-wave PAW DFT in VASP 6.6.1, at 0 K with no vibrations. rev-vdW-DF2 relaxed the structures, and r²SCAN+rVV10, optB88-vdW and BEEF-vdW are single points on those. These calculations missed our marks against measured monolayers, as their changes of work function are off by 69 to 87%, mostly too negative, and their energies are unchecked. A second, harder search of 55 random layers found a packing over 0.1 eV lower for 3 of them, by up to 0.3 eV (16%). It moved their changes of work function, which depend strongly on the packing, by about 0.14 eV (12%) on average, and by up to 1.6 eV."], "members": [{"member": "R–COOH → RCOO* + ½ H₂", "note": "A carboxylate has bent over, and binds through its carbon too, with two single C–O bonds. Its dipole is unlike the upright form's.", "rev-vdW-DF2": -1.08, "r²SCAN+rVV10": -1.19, "optB88-vdW": -1.01, "BEEF-vdW": -0.96}, {"member": "R–NH₂ → RNH₂*", "rev-vdW-DF2": -2.51, "r²SCAN+rVV10": -2.63, "optB88-vdW": -2.5, "BEEF-vdW": -2.49}, {"member": "R–OH → RO* + ½ H₂", "rev-vdW-DF2": -1.91, "r²SCAN+rVV10": -2.01, "optB88-vdW": -1.89, "BEEF-vdW": -1.86}, {"member": "R–PO(OH)₂ → RPO₃* + H₂", "rev-vdW-DF2": -1.63, "r²SCAN+rVV10": -1.69, "optB88-vdW": -1.56, "BEEF-vdW": -1.49}, {"member": "R–PO(OH)₂ → RPO₃H* + ½ H₂", "rev-vdW-DF2": -2.16, "r²SCAN+rVV10": -2.3, "optB88-vdW": -2.12, "BEEF-vdW": -2.08}, {"member": "R–SH → RS* + ½ H₂", "rev-vdW-DF2": -1.81, "r²SCAN+rVV10": -1.91, "optB88-vdW": -1.78, "BEEF-vdW": -1.72}, {"member": "R–SO₃H → RSO₃* + ½ H₂", "rev-vdW-DF2": -3.11, "r²SCAN+rVV10": -3.26, "optB88-vdW": -3.07, "BEEF-vdW": -2.99}], "agreement": {"margin": 0.3, "all methods": {"on_each_member's_sign": {"agree": 7, "disagree": 0}, "on_each_pair's_order": {"agree": 17, "disagree": 0, "too_close_to_tell": 4}}, "r²SCAN+rVV10 against rev-vdW-DF2": {"on_each_member's_sign": {"agree": 7, "disagree": 0}, "on_each_pair's_order": {"agree": 17, "disagree": 0, "too_close_to_tell": 4}, "mean_difference": -0.111, "mean_absolute_difference_as_percent_of_the_mean_size": 5.5, "mean_absolute_difference_in_changes_between_members_as_percent_of_their_mean_size": 4.5}, "optB88-vdW against rev-vdW-DF2": {"on_each_member's_sign": {"agree": 7, "disagree": 0}, "on_each_pair's_order": {"agree": 17, "disagree": 0, "too_close_to_tell": 4}, "mean_difference": 0.04, "mean_absolute_difference_as_percent_of_the_mean_size": 2.0, "mean_absolute_difference_in_changes_between_members_as_percent_of_their_mean_size": 3.5}, "BEEF-vdW against rev-vdW-DF2": {"on_each_member's_sign": {"agree": 7, "disagree": 0}, "on_each_pair's_order": {"agree": 17, "disagree": 0, "too_close_to_tell": 4}, "mean_difference": 0.0886, "mean_absolute_difference_as_percent_of_the_mean_size": 4.4, "mean_absolute_difference_in_changes_between_members_as_percent_of_their_mean_size": 6.6}}}]}